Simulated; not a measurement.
{"material": "amorphous Ge₂₇Sb₁₃Se₃₁.₈S₂₈.₂", "family": "chalcogenide glasses", "design": {"Ge": 27, "As": 0, "Sb": 13, "Si": 0, "Ga": 0, "chalcogens": {"Se": 53, "S": 47}}, "nominal_atomic_percent": {"Ge": 27, "Sb": 13, "Se": 31.8, "S": 28.2}, "method": "One small cell of this glass, which a learned potential quenched from the melt. r²SCAN-D3 in the DFT code relaxed the atoms without spin, in a cell whose volume the potential had set, and HSE06 was run on the result. A gap lies between a cell's highest filled and lowest empty levels at Γ. The gap without tail states leaves about four orbitals per hundred atoms out of each band. The formation energy is from the elements' crystals, with no correction. The quench is many orders of magnitude faster than any real melt's, and the glass has no hydrogen or pores, so a deposited film may be denser or lighter. This composition may crystallise or unmix when it is really melted. In tests r²SCAN-D3 lowered the potential's resting cells by 20 to 75 meV/atom, so the potential's structures are approximate.", "check_against_measurements": "None of these values has been checked against measurements.", "atoms_in_the_cell": {"Ge": 21, "S": 22, "Sb": 10, "Se": 24}, "shows_crystalline_order": false, "formation_energy_ev_per_atom": -0.221, "r2scan_gap_ev": 1.091, "r2scan_gap_without_tail_states_ev": 1.649, "hse06_gap_ev": 1.472, "hse06_gap_without_tail_states_ev": 2.11, "relaxation": {"converged": true, "steps": 21, "energy_change_ev": -5.053, "largest_force_left_ev_per_angstrom": 0.057}, "structure_from_the_learned_potential": {"cubic_cell_side_angstrom": 13.054, "positions_angstrom": {"Ge": [[5.018, 10.794, 2.823], [0.752, 2.355, 2.36], [6.455, 4.196, 0.864], [7.746, 1.629, 8.432], [1.106, 11.541, 11.638], [4.278, 3.382, 8.53], [11.081, 10.618, 5.85], [12.034, 8.692, 11.379], [9.511, 3.483, 7.956], [7.593, 9.275, 4.597], [7.252, 7.566, 11.676], [11.535, 0.157, 0.149], [5.878, 6.88, 2.52], [6.63, 0.875, 2.708], [8.366, 12.311, 7.584], [9.708, 2.548, 11.823], [7.006, 10.243, 10.012], [3.121, 0.648, 3.086], [11.004, 0.657, 4.513], [9.356, 11.454, 2.573], [9.793, 6.236, 11.352]], "S": [[0.279, 6.65, 4.764], [12.825, 9.653, 6.819], [2.892, 11.495, 2.952], [0.731, 7.747, 12.376], [6.858, 9.807, 12.188], [8.421, 5.356, 7.319], [8.444, 9.402, 2.55], [5.77, 2.118, 7.447], [6.059, 12.21, 1.386], [4.972, 1.387, 4.097], [11.075, 7.395, 9.848], [7.61, 6.18, 1.297], [2.335, 2.874, 7.557], [1.351, 1.38, 4.271], [7.769, 2.596, 1.812], [6.972, 8.141, 9.141], [2.561, 1.671, 1.089], [1.029, 4.567, 2.385], [0.176, 11.856, 0.604], [4.17, 3.182, 10.745], [10.018, 4.163, 10.099], [5.056, 6.677, 11.657]], "Sb": [[11.328, 6.427, 6.261], [1.062, 9.022, 4.821], [0.542, 3.882, 8.943], [2.578, 5.959, 6.394], [12.237, 7.159, 1.172], [4.31, 12.469, 11.235], [6.435, 4.071, 11.123], [8.035, 4.717, 4.984], [2.738, 4.458, 0.657], [4.478, 7.734, 9.511]], "Se": [[10.558, 8.93, 0.178], [7.426, 1.511, 10.853], [11.532, 1.961, 1.762], [3.096, 10.307, 12.034], [11.539, 1.094, 11.045], [4.564, 8.673, 1.773], [12.558, 10.639, 10.166], [11.2, 5.138, 12.984], [9.095, 11.233, 9.639], [9.374, 12.232, 0.34], [11.839, 3.782, 6.873], [10.819, 12.738, 6.985], [10.138, 5.843, 4.03], [1.989, 0.349, 10.491], [5.859, 10.799, 5.042], [9.209, 9.202, 6.333], [6.491, 7.095, 4.829], [4.941, 5.628, 7.893], [3.188, 8.471, 6.169], [5.204, 11.441, 9.006], [4.627, 4.719, 2.522], [1.204, 6.367, 8.557], [11.608, 11.291, 3.545], [8.458, 13.049, 4.142]]}}, "structure_relaxed_by_dft": {"cubic_cell_side_angstrom": 13.054, "positions_angstrom": {"Ge": [[4.988, 10.738, 2.971], [0.727, 2.08, 2.488], [5.764, 4.022, 0.694], [7.844, 1.467, 8.539], [1.265, 11.572, 11.527], [4.408, 3.481, 8.428], [11.041, 10.908, 5.684], [12.267, 8.765, 11.131], [9.675, 3.306, 8.256], [7.692, 9.243, 4.568], [7.041, 7.479, 11.809], [11.597, 0.051, 0.054], [5.598, 6.864, 2.714], [6.471, 0.939, 2.696], [8.149, 12.164, 7.56], [9.915, 2.682, 11.878], [6.925, 10.255, 10.032], [3.034, 0.543, 3.32], [10.282, 1.604, 4.798], [9.368, 11.554, 2.513], [10.213, 6.622, 11.973]], "S": [[0.156, 6.679, 4.667], [12.871, 10.066, 6.598], [2.904, 11.391, 3.352], [1.174, 7.962, 11.913], [6.621, 9.812, 12.168], [8.658, 4.998, 7.127], [8.356, 9.558, 2.47], [6.056, 2.348, 7.393], [5.885, 12.222, 1.482], [4.887, 1.458, 4.186], [11.147, 7.337, 9.898], [6.999, 6.065, 1.141], [2.483, 2.801, 7.501], [1.179, 1.044, 4.436], [7.463, 2.53, 1.565], [6.757, 8.233, 8.991], [2.529, 1.407, 1.326], [0.84, 4.211, 2.987], [0.198, 11.699, 0.459], [4.311, 3.209, 10.596], [10.335, 4.198, 10.157], [4.782, 6.622, 11.575]], "Sb": [[11.158, 5.982, 6.184], [0.941, 9.009, 4.667], [0.676, 3.818, 8.951], [2.424, 5.912, 6.126], [0.27, 7.311, 1.059], [4.448, 12.652, 11.339], [6.557, 4.175, 11.037], [8.3, 3.772, 4.97], [2.11, 5.08, 1.081], [4.345, 7.703, 9.445]], "Se": [[10.772, 8.909, 12.926], [7.635, 1.691, 10.922], [11.577, 1.794, 1.69], [3.26, 10.45, 12.068], [11.488, 0.988, 10.976], [4.498, 8.765, 1.793], [12.89, 10.682, 9.9], [12.104, 5.276, 0.119], [9.009, 11.235, 9.668], [9.376, 12.239, 0.281], [11.931, 3.375, 6.942], [10.539, 12.952, 6.869], [10.306, 5.108, 3.934], [2.117, 0.536, 10.657], [5.954, 10.763, 5.118], [9.43, 9.201, 6.197], [6.791, 7.082, 4.765], [4.871, 5.733, 7.648], [3.061, 8.428, 6.038], [5.235, 11.623, 9.032], [3.916, 5.324, 3.201], [1.096, 6.277, 8.397], [11.549, 11.298, 3.411], [8.312, 0.05, 4.088]]}}, "run_times": ["a learned potential's quench at 0.5 K/ps in LAMMPS, 4 melts to a run, 4 runs (400 to 401 atoms): 4,846 to 6,051 s each on 4 vCPUs (AMD EPYC, Intel Xeon).", "a learned potential's quench of 6 small cells in LAMMPS (78 atoms): 240 s on 4 vCPUs (AMD EPYC).", "r²SCAN-D3 relaxation, 6 runs (77 to 78 atoms): 178 to 326 s each on 16 vCPUs (AMD EPYC, Intel Xeon).", "r²SCAN-D3 single point, 6 runs (77 to 78 atoms): 8 to 14 s each on 16 vCPUs (AMD EPYC).", "HSE06 single point, 6 runs (77 to 78 atoms): 32 to 43 s each on 16 vCPUs (AMD EPYC, Intel Xeon)."]}